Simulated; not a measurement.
{"property": "binding of a point defect to a dislocation", "host": "Rh", "host_structure": "fcc", "dislocation": "1/2⟨110⟩ 60° dislocation", "burgers_vector": "1/2⟨110⟩, 2.67 Å long", "line": "⟨110⟩", "glide_plane": "{111}", "defect": "Mn in place of Rh", "series": ["Substitutes for Rh, and its vacancy, at the 1/2⟨110⟩ 60° dislocation in Rh, by defect", "Mn in place of Rh at the dislocations of Rh, by dislocation", "Substitutional Mn at the 1/2⟨110⟩ 60° dislocation in fcc elements, by host"], "definition": "The defect's energy in the perfect crystal less that at its best place found at the core, each over the same cell without it, so that a positive value means attraction. The defect is defined by the atoms added and removed, and may take any shape.", "cell": "A periodic cell of 630 atoms, 8.0 Å long along the line, has two straight dislocations of opposite sign. Each lies 24 Å from the nearest other, and the cell was strained to cancel its mean normal stresses across the line, which leaves shear stresses of up to 1.8 GPa. Like dislocations repeat every 41 Å on a glide plane, which makes a split or spread core narrower than a lone one. One dislocation takes the defect.", "method": "Plane-wave PAW DFT in our DFT code, at 0 K, with no vibrations or spin–orbit coupling. Every run has a cutoff of 330 eV (the middle of its fade, and below the program's default for many elements), with our DFT code's larger frozen core for Rh, and Gaussian smearing of 0.25 eV. PBEsol relaxed the structures, at its own lattice. The values in r²SCAN and RPBE are single points on those, scaled to each one's own volume. Each supercell's energy follows our DFT code's search for lower electronic states, magnetic ones included. The reference is a perfect supercell of 243 atoms with the same length along the line. Forces are under 0.02 eV/Å, with the atoms over 11 Å across the line from the defect held, on a 1×1×2 k-mesh that is shifted by a quarter step. Half-shifted meshes of 2×2×7 and 3×3×8 in the two cells, run from the same moments with no new search, change PBEsol's binding by +0.00 eV, which is added to each method's value. They also decide between places within 0.08 eV.", "search": "At the core the learned potential PET-OMat made 42 relaxations, from unlike sites and from random leaps. DFT relaxed 6 structures: the lowest of those and some sites picked for their strain or bonding. The perfect crystal was searched likewise, with 1 in DFT.", "known_errors": "This kind of calculation narrowly missed its check against measurements. r²SCAN gave 9 of 13 bindings within a factor of 1.5 (median error 18%), while H in Al, N in Fe, O in Ta and Ag in Al were 36 to 70% too weak. Differences between like cases had 13 of 16 signs right, but a median error of 53%, where 50% was allowed. That covers only the hosts Al, Fe, Ni, Cu, Ag, Ta and W. In a test with embedded-atom potentials, this cell bound a vacancy 15% more strongly in Al and 26% more strongly in Cu than a cell over twice as wide. In 5 DFT repeats, a line at least half as long again changed the binding by 0.015 eV (3%) on average. In 11 random cases, a search twice as wide and from another seed changed none by over 0.03 eV (3%). On nine bindings in Al, Cu, Mo and W, eight of them in smaller cells, r²SCAN in VASP differed by 0.012 eV (2%) on average, and by at most 0.035 eV (9%). On 27 in Al, Nb and Ta it differed by 0.029 eV (4%) on average, and most for Fe, whose moments differed too: by 0.12 eV (14%) in Ta, and by 0.23 eV in Nb, where our DFT code found no binding. In 58 tests of r²SCAN, PBEsol and RPBE on small cells, these settings gave forces within 0.5% of those at 600 eV with the default cores.", "binding_energy_eV": {"PBEsol": 0.21, "r²SCAN": 0.11, "RPBE": 0.13}, "agreement": "All find attraction. They span 0.10 eV, or 67% of their mean size.", "by_place": {"about": "PBEsol's binding at each unlike place that it relaxed, on the relaxations' mesh, plus the finer meshes' change of the best place's binding. So the other rows can be 0.1 eV off.", "columns": ["x from the core's middle (Å)", "y", "the clean site's volume (% over the crystal's)", "nearest atoms", "binding (eV)"], "rows": [[-2.9, -1.0, -2.5, "11 Rh at 2.51–2.71 Å", 0.21], [-2.2, -3.1, -3.1, "12 Rh at 2.55–2.69 Å", 0.16], [-4.4, -3.1, -3.2, "12 Rh at 2.56–2.70 Å", 0.15], [6.0, -0.9, -0.8, "11 Rh at 2.48–2.70 Å", 0.15], [-2.7, 1.3, 7.3, "12 Rh at 2.55–2.97 Å", 0.06], [3.1, -11.9, -0.2, "12 Rh at 2.63–2.67 Å", 0.02, "between the dislocations"]]}, "structures_in_PBEsol": {"about": "Of the main states. Atoms are given in Å from the guest, with z along the line, and at the core y normal to {111}. The crystal's nearest neighbours are 2.67 Å apart. A Löwdin charge depends on its basis, and suits only a comparison of the two places.", "clean_core": {"atoms_unlike_the_crystal's_by_common_neighbour_analysis_in_2.67_ang_of_line": {"hcp": 7, "other": 3}}, "at_the_core": {"ang_from_the_core's_middle": 3.1, "side": "the extra half-plane's (compressed)", "clean_site's_Voronoi_volume_percent_over_the_crystal's": -2.5, "nearest_atoms": "11 Rh at 2.51–2.71 Å", "ang_off_its_site": 0.01, "host_atoms_that_moved_over_0.3_bonds": 0, "Lowdin_charge_e": 0.48, "moment_added_to_the_cell_muB": 1.8, "guest's_Hirshfeld_moment_muB": 2.49, "atoms": ["Mn 0.00 0.00 0.00", "Rh -2.14 0.05 -1.31", "Rh 2.16 0.04 1.28", "Rh -2.14 0.04 1.33", "Rh 0.23 2.20 -1.23", "Rh 2.15 0.05 -1.34", "Rh 0.73 -2.17 1.23", "Rh -1.49 -2.16 -0.07", "Rh 0.25 2.22 1.42", "Rh 0.00 -0.02 2.67", "Rh 0.00 -0.02 -2.68", "Rh 0.74 -2.18 -1.42", "Rh -2.31 2.30 0.08", "Rh 2.73 2.27 0.11", "Rh 2.96 -2.17 -0.14", "Rh -1.49 -2.16 2.61", "Rh -1.49 -2.16 -2.74"]}, "in_the_perfect_crystal": {"nearest_atoms": "12 Rh at 2.65–2.66 Å", "ang_off_its_site": 0.0, "host_atoms_that_moved_over_0.3_bonds": 0, "Lowdin_charge_e": 0.5, "moment_added_to_the_cell_muB": 1.8, "guest's_Hirshfeld_moment_muB": 2.68, "atoms": ["Mn 0.00 0.00 0.00", "Rh 0.00 0.00 2.65", "Rh 0.00 0.00 -2.65", "Rh 0.77 -2.17 1.33", "Rh 0.77 -2.17 -1.33", "Rh -0.77 2.17 -1.33", "Rh 2.30 0.00 1.33", "Rh -2.30 0.00 -1.33", "Rh 2.30 0.00 -1.33", "Rh -0.77 2.17 1.33", "Rh -1.53 -2.17 0.00", "Rh -2.30 0.00 1.33", "Rh 1.53 2.17 0.00", "Rh -1.54 -2.18 -2.67", "Rh 3.08 -2.18 0.00", "Rh 1.54 2.18 -2.67", "Rh -1.54 -2.18 2.67", "Rh -3.08 2.18 0.00", "Rh 1.54 2.18 2.67"]}}, "run_times": ["PBEsol relaxation of the host alone in the dipole's cell, with a search for lower electronic states, in our DFT code (630 atoms): 153 s on one H200.", "a search of a defect's sites and shapes, with the learned potential PET-OMat, 2 runs (243 to 630 atoms): 64 to 102 s each on 16 vCPUs (AMD EPYC).", "PBEsol relaxation of the defect in the dipole's cell, with a search for lower electronic states, in our DFT code, 6 runs (630 atoms): 113 to 129 s each on one H200.", "PBEsol single point of the host alone in the dipole's cell, on a finer mesh, in our DFT code (630 atoms): 79 s on one H200.", "PBEsol single point of the defect in the dipole's cell, on a finer mesh, in our DFT code, 3 runs (630 atoms): 179 to 193 s each on one H200.", "r²SCAN single point of the defect in the dipole's cell, with a search for lower electronic states, in our DFT code (630 atoms): 150 s on one H200.", "r²SCAN single point of the host alone in the dipole's cell, with a search for lower electronic states, in our DFT code (630 atoms): 235 s on one H200.", "RPBE single point of the defect in the dipole's cell, with a search for lower electronic states, in our DFT code (630 atoms): 102 s on one H200.", "RPBE single point of the host alone in the dipole's cell, with a search for lower electronic states, in our DFT code (630 atoms): 135 s on one H200.", "PBEsol relaxation of the host alone in the perfect supercell, with a search for lower electronic states, in our DFT code (243 atoms): 627 s on 16 vCPUs (AMD EPYC).", "PBEsol relaxation of the defect in the perfect supercell, with a search for lower electronic states, in our DFT code (243 atoms): 587 s on 16 vCPUs (AMD EPYC).", "PBEsol single point of the host alone in the perfect supercell, on a finer mesh, in our DFT code (243 atoms): 26 s on one H100.", "PBEsol single point of the defect in the perfect supercell, on a finer mesh, in our DFT code (243 atoms): 50 s on one H200.", "r²SCAN single point of the defect in the perfect supercell, with a search for lower electronic states, in our DFT code (243 atoms): 489 s on 16 vCPUs (AMD EPYC).", "r²SCAN single point of the host alone in the perfect supercell, with a search for lower electronic states, in our DFT code (243 atoms): 1,103 s on 16 vCPUs (AMD EPYC).", "RPBE single point of the defect in the perfect supercell, with a search for lower electronic states, in our DFT code (243 atoms): 353 s on 16 vCPUs (AMD EPYC).", "RPBE single point of the host alone in the perfect supercell, with a search for lower electronic states, in our DFT code (243 atoms): 514 s on 16 vCPUs (AMD EPYC)."]}